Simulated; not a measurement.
{"material": "Pnma SrY₂O₄(100) on P4₂/mnm MgF₂(110)", "family": "junctions of semiconductors and insulators", "design": {"substrate": "MgF2", "film": "SrY2O4", "fit": 1}, "method": "One abrupt interface between two stoichiometric slabs in vacuum, at 0 K, with the film strained to the substrate. Indices are on the axes of each space group's standard setting. Each crystal was relaxed beforehand in r²SCAN+rVV10 in VASP. The learned potential PET-MAD ranked its faces and endings, and with D3 chose the arrangement, and but for magnetic metals and some other magnets set the film's thinning and inner displacements and each slab's far face, which DFT holds as they are. r²SCAN+rVV10 in our DFT code (PAW, 480 eV, dipole correction) relaxed up to 6 Å on each side of the interface, and the same atoms of each slab alone, for up to three pairs of endings. The values are those of the pair with the highest work of separation less the cost of its two cuts, which is the potential's less what the bare slabs gain in DFT. Band edges are those of the unstrained bulk crystals in HSE06, plus any spin–orbit shift from r²SCAN in VASP, lined up by the atoms' potentials in each slab's middle, and followed to the interface along any field there.", "check_against_measurements": {"summary": "The valence offsets were compared with published measurements on 103 pairs, whatever face was measured, and the conduction offsets on 40, many of them derived from measured gaps. They were 0.91 and 0.93 eV off (root mean square). Half of the valence offsets were within 0.38 eV, but 19 missed by over 1 eV, and the worst by 3.9 eV. Sorted afterwards, those with a face that is said to be made neutral by a partly filled plane, or with a warning of a field, did no better than predicting no change, and those with a gap of over 6 eV were about 1.2 eV off. The work and the dipole are unchecked. About a fifth of the library was added after this comparison: most of its magnets, ordered alloys and semimetals, every crystal of over 24 atoms, and those with Pr, Nd or a noble gas.", "properties": {"valence offset": {"bar": "missed, with a mean error in a change of 0.92 eV, against a bar of 0.35 and 1.76 for predicting no change", "least_change_taken_as_resolved": "0.95 eV"}, "conduction offset": {"bar": "missed, with a mean error in a change of 0.70 eV, against a bar of 0.35 and 1.42 for predicting no change", "least_change_taken_as_resolved": "0.95 eV"}}}, "warnings": ["Only those faces of SrY₂O₄ that have small cells were tried, so it may have one of lower energy.", "Nothing tests how far the two crystals would react in time, or whether this interface could be grown. Other faces, endings or oxygen contents can give very different values."], "caution": "Some of these results are doubtful; see the notes after them.", "substrate": {"formula": "MgF2", "space_group": "P4_2/mnm", "lattice_lengths_A": [4.586, 4.586, 3.027], "face": "(110)", "cells_in_the_ending": 1, "outer_planes_before_relaxing": "F, Mg₂F₂ at 1.3 Å, F at 2.6 Å", "on_the_relaxed_bare_face": "each element's outermost atom lies at a depth of 0.0 Å for F and 1.1 Å for Mg", "hse06_gap_eV": 9.63, "r2scan_rvv10_gap_without_spin_orbit_coupling_eV": 8.14, "spin_orbit_coupling_included": false, "bare_ionisation_energy_eV": 11.38, "bare_electron_affinity_eV": 1.75}, "film": {"formula": "SrY2O4", "space_group": "Pnma", "lattice_lengths_A": [10.03, 3.404, 11.889], "face": "(100)", "cells_in_the_ending": 1, "outer_planes_before_relaxing": "Sr, O at 0.4 Å, O at 1.2 Å, Y₂O at 1.7 Å (the cut goes through a plane of Sr₂, and leaves it partly filled, with Sr)", "on_the_relaxed_bare_face": "each element's outermost atom lies at a depth of 0.0 Å for Sr, 0.2 Å for O and 1.5 Å for Y", "note": "The lattice lengths are the unstrained crystal's, and the bare levels the strained film's.", "hse06_gap_eV": 5.3, "r2scan_rvv10_gap_without_spin_orbit_coupling_eV": 4.25, "spin_orbit_coupling_included": true, "bare_ionisation_energy_eV": 5.03, "bare_electron_affinity_eV": -0.27}, "fit": "2 cells of SrY₂O₄(100) on 4 of MgF₂(110), with [010] along [1-10], in 78.5 Å² and 256 atoms; the film is strained by +1.8% and −4.7% in the plane and +1.2% along its normal", "values": {"valence_offset_eV": 4.9, "conduction_offset_eV": 0.57, "work_of_separation_J_per_m2": 0.51, "shortest_distance_across_A": 1.95, "interface_dipole_eV": -1.45, "alignment": "staggered (type II), with the lower conduction edge in MgF₂ and the higher valence edge in SrY₂O₄"}, "standard_errors": {}, "definitions": {"valence_offset_eV": "The film's valence edge less the substrate's.", "conduction_offset_eV": "The film's conduction edge less the substrate's.", "work_of_separation_J_per_m2": "The energy to part the interface into two relaxed slabs, with the film still strained.", "shortest_distance_across_A": "The shortest distance between an atom of the substrate and one of the film.", "interface_dipole_eV": "How far joining raises the film's levels against the substrate's, from where a common vacuum level puts them."}, "search": ["the learned potential PET-MAD, with D3's dispersion, relaxed 32 placings, and has a work of separation of 0.65 J/m² for this one", "MgF₂ ends, before relaxing and in one cell of its face, in F, Mg₂F₂ at 1.3 Å, F at 2.6 Å", "SrY₂O₄ ends, before relaxing and in one cell of its face, in Sr, O at 0.4 Å, O at 1.2 Å, Y₂O at 1.7 Å (the cut goes through a plane of Sr₂, and leaves it partly filled, with Sr)"], "other_endings": [], "bonding": "shortest distance across 1.95 Å (O–Mg, the film's atom first); contacts within 1.17 times their covalent radii and 0.7 Å of both atoms' shortest: O–Mg 1.3 per nm² at 1.95 Å, Sr–F 5.1 per nm² at 2.43–2.89 Å", "structure": {"cell_A": [[0.0, 6.486, 0.0], [-12.107, 0.0, 0.0], [0.0, 0.0, 53.76]], "symbols": "F Mg Mg F F F F Mg Mg F F F F Mg Mg F F F F Mg Mg F F F F Mg Mg F F F F Mg Mg F F F F Mg Mg F F F F Mg Mg F F F F Mg Mg F F F F Mg Mg F F F F Mg Mg F F F F Mg Mg F F F F Mg Mg F F F F Mg Mg F F F F Mg Mg F F F F Mg Mg F F F F Mg Mg F F F F Mg Mg F F F F Mg Mg F F F F Mg Mg F F F F Mg Mg F F F F Mg Mg F F F F Mg Mg F F F F Mg Mg F F F Sr O O Y Y O O O O Y Y O O Sr Sr O O Y Y O O O O Y Y O O Sr Sr O O Y Y O O O O Y Y O O Sr Sr O O Y Y O O O O Y Y O O Sr Sr O O Y Y O O O O Y Y O O Sr Sr O O Y Y O O O O Y Y O O Sr Sr O O Y Y O O O O Y Y O O Sr Sr O O Y Y O O O O Y Y O O Sr", "substrate_atoms": 144, "positions_from_the_learned_potential_A": [[-9.08, 0.01, 6.81], [-9.08, 3.24, 8.21], [-7.57, 0.0, 7.96], [-7.56, 2.02, 8.0], [-7.56, 4.47, 7.99], [-9.08, 6.48, 9.36], [-9.08, 3.25, 10.12], [-9.08, 0.0, 11.34], [-7.57, 3.24, 11.42], [-7.57, 5.2, 11.37], [-7.57, 1.29, 11.37], [-9.08, 3.24, 12.67], [-9.08, 0.0, 13.35], [-9.08, 3.24, 14.63], [-7.57, 0.0, 14.63], [-7.57, 1.96, 14.63], [-7.57, 4.52, 14.63], [-9.08, 0.0, 15.91], [-9.08, 3.24, 16.59], [-9.08, 0.0, 17.87], [-7.57, 3.24, 17.87], [-7.57, 5.21, 17.87], [-7.57, 1.28, 17.87], [-9.08, 3.24, 19.15], [-9.08, 0.0, 19.84], [-9.09, 3.22, 21.15], [-7.57, 6.47, 21.02], [-7.58, 1.95, 21.17], [-7.59, 4.51, 21.16], [-9.07, 6.45, 22.39], [-9.12, 3.19, 23.22], [-9.09, 6.45, 24.27], [-7.61, 3.16, 24.48], [-7.59, 5.19, 24.57], [-7.55, 1.16, 24.49], [-8.99, 3.04, 25.87], [-6.06, 0.01, 6.81], [-6.05, 3.24, 8.21], [-4.54, 0.0, 7.96], [-4.54, 2.02, 8.0], [-4.54, 4.47, 7.99], [-6.06, 6.48, 9.36], [-6.05, 3.25, 10.12], [-6.05, 0.0, 11.34], [-4.54, 3.24, 11.42], [-4.54, 5.2, 11.37], [-4.54, 1.29, 11.37], [-6.05, 3.24, 12.67], [-6.05, 0.0, 13.35], [-6.05, 3.24, 14.63], [-4.54, 0.0, 14.63], [-4.54, 1.96, 14.63], [-4.54, 4.52, 14.63], [-6.05, 0.0, 15.91], [-6.05, 3.24, 16.59], [-6.05, 0.0, 17.87], [-4.54, 3.24, 17.87], [-4.54, 5.21, 17.87], [-4.54, 1.28, 17.87], [-6.05, 3.24, 19.15], [-6.05, 0.0, 19.84], [-6.07, 3.24, 21.09], [-4.49, 0.01, 21.11], [-4.55, 1.98, 21.18], [-4.55, 4.52, 21.14], [-6.08, 6.43, 22.31], [-6.11, 3.27, 23.08], [-6.07, 6.35, 24.14], [-4.5, 3.23, 24.19], [-4.55, 5.23, 24.67], [-4.83, 1.18, 24.64], [-5.99, 3.35, 25.54], [-3.03, 0.01, 6.81], [-3.02, 3.24, 8.21], [-1.52, 0.0, 7.96], [-1.51, 2.02, 8.0], [-1.51, 4.47, 7.99], [-3.03, 6.48, 9.36], [-3.03, 3.25, 10.12], [-3.03, 0.0, 11.34], [-1.51, 3.24, 11.42], [-1.51, 5.2, 11.37], [-1.51, 1.29, 11.37], [-3.03, 3.24, 12.67], [-3.03, 0.0, 13.35], [-3.03, 3.24, 14.63], [-1.51, 0.0, 14.63], [-1.51, 1.96, 14.63], [-1.51, 4.52, 14.63], [-3.03, 0.0, 15.91], [-3.03, 3.24, 16.59], [-3.03, 0.0, 17.87], [-1.51, 3.24, 17.87], [-1.51, 5.21, 17.87], [-1.51, 1.28, 17.87], [-3.03, 3.24, 19.15], [-3.03, 0.0, 19.84], [-3.0, 3.26, 21.09], [-1.54, 0.01, 21.18], [-1.49, 1.96, 21.17], [-1.49, 4.54, 21.11], [-3.06, 0.05, 22.47], [-2.95, 3.36, 23.04], [-2.93, 0.32, 25.14], [-1.47, 3.23, 24.5], [-1.6, 5.24, 24.75], [-1.29, 1.21, 24.49], [-3.1, 2.61, 25.35], [-0.0, 0.01, 6.81], [-12.1, 3.24, 8.21], [-10.6, 0.0, 7.96], [-10.59, 2.02, 8.0], [-10.59, 4.47, 7.99], [-0.0, 6.48, 9.36], [-0.0, 3.25, 10.12], [-12.11, 0.0, 11.34], [-10.59, 3.24, 11.42], [-10.59, 5.2, 11.37], [-10.59, 1.29, 11.37], [0.0, 3.24, 12.67], [0.0, 0.0, 13.35], [0.0, 3.24, 14.63], [-10.59, 0.0, 14.63], [-10.59, 1.96, 14.63], [-10.59, 4.52, 14.63], [0.0, 0.0, 15.91], [0.0, 3.24, 16.59], [0.0, 0.0, 17.87], [-10.59, 3.24, 17.87], [-10.59, 5.21, 17.87], [-10.59, 1.28, 17.87], [0.0, 3.24, 19.15], [0.0, 0.0, 19.84], [-12.1, 3.25, 21.16], [-10.61, 6.47, 21.07], [-10.59, 1.94, 21.19], [-10.57, 4.51, 21.14], [-12.06, 6.39, 22.44], [-12.05, 3.32, 23.17], [-12.11, 6.3, 24.35], [-10.6, 3.15, 24.66], [-10.51, 5.17, 24.65], [-10.59, 1.15, 24.59], [-0.03, 3.26, 25.74], [-11.16, 0.37, 46.95], [-9.42, 5.24, 46.73], [-0.8, 5.24, 46.07], [-8.4, 0.37, 45.48], [-2.31, 0.37, 45.37], [-6.24, 0.37, 45.4], [-3.54, 5.24, 44.73], [-10.57, 0.37, 44.53], [-8.06, 5.24, 43.88], [-11.79, 5.24, 43.81], [-5.72, 5.24, 44.08], [-1.31, 0.37, 43.45], [-4.95, 0.37, 42.52], [-2.95, 5.24, 42.17], [-8.85, 0.37, 42.13], [-11.04, 5.24, 41.75], [-7.36, 5.24, 40.87], [-11.78, 0.37, 40.35], [-5.77, 0.37, 40.41], [-1.95, 0.38, 40.4], [-4.45, 5.23, 39.76], [-9.73, 0.38, 39.45], [-0.12, 5.23, 38.81], [-8.41, 5.24, 38.8], [-2.4, 5.24, 38.85], [-6.82, 0.37, 38.34], [-3.16, 0.38, 37.45], [-5.27, 5.25, 37.11], [-11.33, 0.39, 37.02], [-9.21, 5.24, 36.68], [-0.77, 5.24, 35.8], [-8.46, 0.38, 35.28], [-2.36, 0.38, 35.34], [-6.18, 0.37, 35.33], [-3.68, 5.24, 34.69], [-10.51, 0.37, 34.38], [-8.01, 5.24, 33.73], [-11.82, 5.23, 33.72], [-5.72, 5.23, 33.78], [-1.3, 0.38, 33.27], [-4.99, 0.37, 32.41], [-2.81, 5.24, 32.0], [-9.01, 0.38, 31.95], [-11.0, 5.25, 31.61], [-7.37, 5.23, 30.71], [-11.75, 0.38, 30.04], [-5.79, 0.37, 30.36], [-1.98, 0.38, 30.25], [-4.5, 5.29, 29.64], [-9.58, 0.39, 29.39], [-0.17, 5.25, 28.7], [-8.37, 5.23, 28.78], [-2.34, 5.24, 28.68], [-6.86, 0.35, 28.05], [-3.19, 0.3, 27.11], [-5.18, 5.13, 27.21], [-11.16, 3.62, 46.95], [-9.42, 1.99, 46.73], [-0.8, 1.99, 46.07], [-8.4, 3.61, 45.48], [-2.31, 3.61, 45.37], [-6.24, 3.62, 45.4], [-3.54, 1.99, 44.73], [-10.57, 3.62, 44.53], [-8.06, 1.99, 43.88], [-11.79, 1.99, 43.81], [-5.72, 1.99, 44.08], [-1.31, 3.62, 43.45], [-4.95, 3.62, 42.52], [-2.95, 2.0, 42.17], [-8.85, 3.62, 42.13], [-11.04, 1.99, 41.75], [-7.36, 1.99, 40.87], [-11.78, 3.61, 40.35], [-5.77, 3.61, 40.41], [-1.95, 3.62, 40.4], [-4.45, 1.99, 39.76], [-9.73, 3.62, 39.45], [-0.12, 1.99, 38.81], [-8.41, 2.0, 38.8], [-2.4, 2.0, 38.85], [-6.82, 3.62, 38.34], [-3.16, 3.62, 37.45], [-5.27, 2.01, 37.11], [-11.33, 3.63, 37.02], [-9.21, 2.0, 36.68], [-0.77, 2.0, 35.8], [-8.46, 3.62, 35.28], [-2.36, 3.62, 35.34], [-6.18, 3.61, 35.33], [-3.68, 2.0, 34.69], [-10.51, 3.61, 34.38], [-8.01, 2.0, 33.73], [-11.82, 1.99, 33.72], [-5.72, 1.99, 33.78], [-1.3, 3.62, 33.27], [-4.99, 3.61, 32.39], [-2.8, 1.99, 31.99], [-8.99, 3.61, 31.94], [-11.01, 2.0, 31.62], [-7.38, 1.99, 30.65], [-11.75, 3.62, 30.04], [-5.72, 3.6, 30.3], [-1.97, 3.61, 30.26], [-4.47, 1.93, 29.65], [-9.59, 3.61, 29.41], [-0.16, 2.0, 28.71], [-8.4, 2.01, 28.64], [-2.3, 2.01, 28.66], [-6.82, 3.61, 28.23], [-3.37, 3.64, 27.63], [-5.09, 1.93, 27.25]], "relaxed_positions_A": [[-9.08, 0.01, 6.81], [-9.08, 3.24, 8.21], [-7.57, 0.0, 7.96], [-7.56, 2.02, 8.0], [-7.56, 4.47, 7.99], [-9.08, 6.48, 9.36], [-9.08, 3.25, 10.12], [-9.08, 0.0, 11.34], [-7.57, 3.24, 11.42], [-7.57, 5.2, 11.37], [-7.57, 1.29, 11.37], [-9.08, 3.24, 12.67], [-9.08, 0.0, 13.35], [-9.08, 3.24, 14.63], [-7.57, 0.0, 14.63], [-7.57, 1.96, 14.63], [-7.57, 4.52, 14.63], [-9.08, 0.0, 15.91], [-9.08, 3.24, 16.59], [-9.08, 0.0, 17.87], [-7.57, 3.24, 17.87], [-7.57, 5.21, 17.87], [-7.57, 1.28, 17.87], [-9.08, 3.24, 19.15], [-9.08, 0.0, 19.84], [-9.09, 3.22, 21.17], [-7.57, 6.47, 21.05], [-7.57, 1.95, 21.15], [-7.58, 4.51, 21.13], [-9.06, 6.46, 22.38], [-9.09, 3.22, 23.18], [-9.07, 6.48, 24.28], [-7.59, 3.19, 24.5], [-7.58, 5.21, 24.56], [-7.53, 1.19, 24.48], [-9.01, 3.11, 25.79], [-6.06, 0.01, 6.81], [-6.05, 3.24, 8.21], [-4.54, 0.0, 7.96], [-4.54, 2.02, 8.0], [-4.54, 4.47, 7.99], [-6.06, 6.48, 9.36], [-6.05, 3.25, 10.12], [-6.05, 0.0, 11.34], [-4.54, 3.24, 11.42], [-4.54, 5.2, 11.37], [-4.54, 1.29, 11.37], [-6.05, 3.24, 12.67], [-6.05, 0.0, 13.35], [-6.05, 3.24, 14.63], [-4.54, 0.0, 14.63], [-4.54, 1.96, 14.63], [-4.54, 4.52, 14.63], [-6.05, 0.0, 15.91], [-6.05, 3.24, 16.59], [-6.05, 0.0, 17.87], [-4.54, 3.24, 17.87], [-4.54, 5.21, 17.87], [-4.54, 1.28, 17.87], [-6.05, 3.24, 19.15], [-6.05, 0.0, 19.84], [-6.06, 3.25, 21.12], [-4.49, 0.0, 21.13], [-4.55, 1.98, 21.16], [-4.55, 4.52, 21.11], [-6.07, 6.43, 22.34], [-6.08, 3.29, 23.11], [-6.04, 6.36, 24.2], [-4.5, 3.24, 24.32], [-4.58, 5.21, 24.78], [-4.78, 1.2, 24.66], [-6.01, 3.31, 25.63], [-3.03, 0.01, 6.81], [-3.02, 3.24, 8.21], [-1.52, 0.0, 7.96], [-1.51, 2.02, 8.0], [-1.51, 4.47, 7.99], [-3.03, 6.48, 9.36], [-3.03, 3.25, 10.12], [-3.03, 0.0, 11.34], [-1.51, 3.24, 11.42], [-1.51, 5.2, 11.37], [-1.51, 1.29, 11.37], [-3.03, 3.24, 12.67], [-3.03, 0.0, 13.35], [-3.03, 3.24, 14.63], [-1.51, 0.0, 14.63], [-1.51, 1.96, 14.63], [-1.51, 4.52, 14.63], [-3.03, 0.0, 15.91], [-3.03, 3.24, 16.59], [-3.03, 0.0, 17.87], [-1.51, 3.24, 17.87], [-1.51, 5.21, 17.87], [-1.51, 1.28, 17.87], [-3.03, 3.24, 19.15], [-3.03, 0.0, 19.84], [-3.01, 3.26, 21.13], [-1.55, 0.01, 21.19], [-1.49, 1.97, 21.16], [-1.5, 4.53, 21.1], [-3.05, 0.03, 22.43], [-2.99, 3.36, 23.09], [-2.89, 0.42, 25.35], [-1.47, 3.28, 24.55], [-1.6, 5.3, 24.79], [-1.29, 1.26, 24.49], [-3.06, 2.63, 25.43], [-0.0, 0.01, 6.81], [-12.1, 3.24, 8.21], [-10.6, 0.0, 7.96], [-10.59, 2.02, 8.0], [-10.59, 4.47, 7.99], [-0.0, 6.48, 9.36], [-0.0, 3.25, 10.12], [-12.11, 0.0, 11.34], [-10.59, 3.24, 11.42], [-10.59, 5.2, 11.37], [-10.59, 1.29, 11.37], [0.0, 3.24, 12.67], [0.0, 0.0, 13.35], [0.0, 3.24, 14.63], [-10.59, 0.0, 14.63], [-10.59, 1.96, 14.63], [-10.59, 4.52, 14.63], [0.0, 0.0, 15.91], [0.0, 3.24, 16.59], [0.0, 0.0, 17.87], [-10.59, 3.24, 17.87], [-10.59, 5.21, 17.87], [-10.59, 1.28, 17.87], [0.0, 3.24, 19.15], [0.0, 0.0, 19.84], [-12.1, 3.26, 21.18], [-10.61, 6.47, 21.09], [-10.6, 1.95, 21.17], [-10.57, 4.52, 21.12], [-12.07, 6.41, 22.42], [-12.08, 3.35, 23.16], [-12.11, 6.36, 24.35], [-10.59, 3.19, 24.63], [-10.51, 5.21, 24.57], [-10.58, 1.18, 24.52], [0.01, 3.3, 25.73], [-11.18, 0.33, 47.16], [-9.43, 5.2, 46.93], [-0.81, 5.2, 46.27], [-8.41, 0.33, 45.68], [-2.33, 0.33, 45.57], [-6.26, 0.33, 45.6], [-3.55, 5.2, 44.93], [-10.58, 0.33, 44.73], [-8.07, 5.2, 44.08], [-11.8, 5.2, 44.02], [-5.73, 5.2, 44.28], [-1.32, 0.33, 43.65], [-4.96, 0.33, 42.72], [-2.97, 5.2, 42.37], [-8.87, 0.33, 42.33], [-11.06, 5.2, 41.95], [-7.37, 5.2, 41.07], [-11.79, 0.33, 40.56], [-5.78, 0.33, 40.62], [-1.97, 0.34, 40.6], [-4.47, 5.19, 39.96], [-9.74, 0.34, 39.65], [-0.13, 5.19, 39.01], [-8.42, 5.2, 39.0], [-2.42, 5.2, 39.05], [-6.84, 0.33, 38.54], [-3.18, 0.34, 37.66], [-5.28, 5.21, 37.31], [-11.34, 0.35, 37.23], [-9.23, 5.2, 36.88], [-0.79, 5.2, 36.0], [-8.47, 0.34, 35.48], [-2.37, 0.34, 35.54], [-6.19, 0.33, 35.53], [-3.69, 5.2, 34.89], [-10.52, 0.33, 34.58], [-8.02, 5.2, 33.93], [-11.84, 5.19, 33.92], [-5.74, 5.19, 33.98], [-1.32, 0.34, 33.47], [-4.99, 0.33, 32.59], [-2.83, 5.2, 32.23], [-9.04, 0.34, 32.18], [-11.02, 5.2, 31.81], [-7.39, 5.19, 30.9], [-11.79, 0.33, 30.26], [-5.8, 0.33, 30.57], [-2.04, 0.34, 30.46], [-4.57, 5.24, 29.78], [-9.63, 0.33, 29.57], [-0.23, 5.21, 28.93], [-8.4, 5.18, 28.98], [-2.38, 5.2, 28.89], [-6.92, 0.3, 28.19], [-3.24, 0.3, 27.27], [-5.21, 5.09, 27.39], [-11.18, 3.58, 47.16], [-9.43, 1.95, 46.93], [-0.81, 1.95, 46.27], [-8.41, 3.57, 45.68], [-2.33, 3.57, 45.57], [-6.26, 3.58, 45.6], [-3.55, 1.95, 44.93], [-10.58, 3.58, 44.73], [-8.07, 1.95, 44.08], [-11.8, 1.95, 44.02], [-5.73, 1.95, 44.28], [-1.32, 3.58, 43.65], [-4.96, 3.58, 42.72], [-2.97, 1.96, 42.37], [-8.87, 3.58, 42.33], [-11.06, 1.95, 41.95], [-7.37, 1.95, 41.07], [-11.79, 3.57, 40.56], [-5.78, 3.57, 40.62], [-1.97, 3.58, 40.6], [-4.47, 1.95, 39.96], [-9.74, 3.58, 39.65], [-0.13, 1.95, 39.01], [-8.42, 1.96, 39.0], [-2.42, 1.96, 39.05], [-6.84, 3.58, 38.54], [-3.18, 3.58, 37.66], [-5.28, 1.97, 37.31], [-11.34, 3.59, 37.23], [-9.23, 1.96, 36.88], [-0.79, 1.96, 36.0], [-8.47, 3.58, 35.48], [-2.37, 3.58, 35.54], [-6.19, 3.57, 35.53], [-3.69, 1.96, 34.89], [-10.52, 3.57, 34.58], [-8.02, 1.96, 33.93], [-11.84, 1.95, 33.92], [-5.74, 1.95, 33.98], [-1.32, 3.58, 33.47], [-5.0, 3.57, 32.58], [-2.83, 1.96, 32.24], [-9.03, 3.57, 32.18], [-11.03, 1.95, 31.81], [-7.4, 1.94, 30.85], [-11.78, 3.58, 30.25], [-5.77, 3.56, 30.5], [-2.02, 3.58, 30.47], [-4.54, 1.9, 29.8], [-9.63, 3.56, 29.59], [-0.23, 1.95, 28.94], [-8.42, 1.96, 28.9], [-2.36, 1.99, 28.9], [-6.85, 3.56, 28.41], [-3.38, 3.6, 27.77], [-5.16, 1.91, 27.43]], "largest_force_eV_per_A": 0.063}, "notes_on_the_results": {"warnings": ["SrY₂O₄'s bare levels, and so the dipole, are those of its partly filled plane, and may be far from a real surface's. So may the line-up, where the crystals hardly bond."]}, "run_times": ["structure search with the learned potential PET-MAD and D3 (256 atoms): 636 s on 16 vCPUs (AMD EPYC).", "r²SCAN+rVV10 potentials and edges of a bulk crystal in our DFT code, 2 runs (6 to 28 atoms): 3 to 9 s each on 16 vCPUs (AMD EPYC).", "HSE06 band edges of a bulk crystal in our DFT code (6 atoms): 5 s on 16 vCPUs (Intel Xeon).", "HSE06 band edges of a bulk crystal in our DFT code (28 atoms): 7 s on 60 vCPUs (AMD EPYC).", "r²SCAN+rVV10 relaxation of a slab in our DFT code, 3 runs (112 to 256 atoms): 178 to 3,449 s each on 16 vCPUs (AMD EPYC, Intel Xeon).", "r²SCAN+rVV10 single point of a slab in our DFT code, 3 runs (112 to 256 atoms): 89 to 507 s each on 16 vCPUs (Intel Xeon)."]}